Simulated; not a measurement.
{"series": "added HF (1/2 for each (1×1) cell), on bare (110) faces of the class: oxide", "what_changes": "the material, and with it the slab's cell and thickness", "about": "These values are gathered from the members' own records, and the series may have further members that aren't given here. A pair of members is compared in the methods that have both. The methods disagree on it if two put it in opposite orders, each by more than any stated margin, and it's otherwise too close to tell if one is within that margin. Signs are counted likewise. A percentage is null where the mean size is within the margin. Agreement between methods doesn't show that they're right.", "quantities": [{"quantity": "the mean energy of HF(g) → HF(surface, split or whole), in eV", "methods_and_checks": ["r²SCAN+rVV10, on the lowest structures that a search on learned potentials and DFT's relaxations found. A mean or a change counts from the starting surface. RPBE, rev-vdW-DF2 and HSE06 are single points on the r²SCAN+rVV10 structures and lattice, and of those only rev-vdW-DF2 has dispersion. The cell keeps the untreated lattice, so a modified layer can be strained. Energies have no zero-point, thermal or spin–orbit terms, and none is a barrier. These values haven't been checked against measurements."], "members": [{"member": "bare rutile GeO₂(110), at 2.8 per nm²", "note": "The added atoms lie on the surface, and break none of its back bonds. Still whole: 0 of the 3 HF.", "r²SCAN+rVV10": -1.9, "RPBE": -1.06, "rev-vdW-DF2": -1.57, "HSE06": -1.59}, {"member": "bare rutile SnO₂(110), at 2.3 per nm²", "note": "The added atoms lie on the surface, and break none of its back bonds. Still whole: 0 of the 3 HF.", "r²SCAN+rVV10": -2.29, "RPBE": -1.48, "rev-vdW-DF2": -1.93, "HSE06": -1.99}, {"member": "bare rutile TiO₂(110), at 2.6 per nm²", "note": "Back bonds broken in the cell: 2. Added atoms that lie beneath a neighbour, other than H on N, O or a halogen: 0. Still whole: 0 of the 3 HF. New bonds among the surface's own atoms: 1 Ti–O. Formed, and still on the surface: 1 H₂O (1 bonded to an atom of the surface).", "r²SCAN+rVV10": -1.65, "RPBE": -0.95, "rev-vdW-DF2": -1.43, "HSE06": -1.36}], "agreement": {"margin": 0.03, "all methods": {"on_each_member's_sign": {"agree": 3, "disagree": 0}, "on_each_pair's_order": {"agree": 3, "disagree": 0}}, "RPBE against r²SCAN+rVV10": {"on_each_member's_sign": {"agree": 3, "disagree": 0}, "on_each_pair's_order": {"agree": 3, "disagree": 0}, "mean_difference": 0.783, "mean_absolute_difference_as_percent_of_the_mean_size": 40.2, "mean_absolute_difference_in_changes_between_members_as_percent_of_their_mean_size": 21.9}, "rev-vdW-DF2 against r²SCAN+rVV10": {"on_each_member's_sign": {"agree": 3, "disagree": 0}, "on_each_pair's_order": {"agree": 3, "disagree": 0}, "mean_difference": 0.303, "mean_absolute_difference_as_percent_of_the_mean_size": 15.6, "mean_absolute_difference_in_changes_between_members_as_percent_of_their_mean_size": 21.9}, "HSE06 against r²SCAN+rVV10": {"on_each_member's_sign": {"agree": 3, "disagree": 0}, "on_each_pair's_order": {"agree": 3, "disagree": 0}, "mean_difference": 0.3, "mean_absolute_difference_as_percent_of_the_mean_size": 15.4, "mean_absolute_difference_in_changes_between_members_as_percent_of_their_mean_size": 3.1}}}, {"quantity": "the rise of the vacuum level over the slab's inside, in eV", "methods_and_checks": [{"for": ["bare rutile GeO₂(110), at 2.8 per nm²", "bare rutile SnO₂(110), at 2.3 per nm²"], "about": "r²SCAN+rVV10, on the lowest structures that a search on learned potentials and DFT's relaxations found. A mean or a change counts from the starting surface. RPBE, rev-vdW-DF2 and HSE06 are single points on the r²SCAN+rVV10 structures and lattice, and of those only rev-vdW-DF2 has dispersion. The cell keeps the untreated lattice, so a modified layer can be strained. Energies have no zero-point, thermal or spin–orbit terms, and none is a barrier. These values haven't been checked against measurements."}, {"for": ["bare rutile TiO₂(110), at 2.6 per nm²"], "about": "r²SCAN+rVV10, on the lowest structures that a search on learned potentials and DFT's relaxations found. A mean or a change counts from the starting surface. RPBE, rev-vdW-DF2 and HSE06 are single points on the r²SCAN+rVV10 structures and lattice, and of those only rev-vdW-DF2 has dispersion. The cell keeps the untreated lattice, so a modified layer can be strained. Energies have no zero-point, thermal or spin–orbit terms, and none is a barrier. These values haven't been checked against measurements. A rebuilt layer's shift of levels depends on the structure that its search ended in, which all the methods share. In 76 such layers a second search moved it by a mean 22% (0.24 eV) in r²SCAN+rVV10, and by up to 2 eV, with a change of sign. It moved 78 plain overlayers' shifts by a mean 4%, and seven of those by 0.05 to 0.5 eV."}], "members": [{"member": "bare rutile GeO₂(110), at 2.8 per nm²", "r²SCAN+rVV10": -0.22, "RPBE": -0.17, "rev-vdW-DF2": -0.2, "HSE06": -0.21}, {"member": "bare rutile SnO₂(110), at 2.3 per nm²", "r²SCAN+rVV10": 0.11, "RPBE": 0.17, "rev-vdW-DF2": 0.14, "HSE06": 0.11}, {"member": "bare rutile TiO₂(110), at 2.6 per nm²", "r²SCAN+rVV10": 0.08, "RPBE": 0.11, "rev-vdW-DF2": 0.07, "HSE06": 0.1}], "agreement": {"margin": 0.03, "all methods": {"on_each_member's_sign": {"agree": 3, "disagree": 0}, "on_each_pair's_order": {"agree": 2, "disagree": 0, "too_close_to_tell": 1}}, "RPBE against r²SCAN+rVV10": {"on_each_member's_sign": {"agree": 3, "disagree": 0}, "on_each_pair's_order": {"agree": 2, "disagree": 0, "too_close_to_tell": 1}, "mean_difference": 0.0467, "mean_absolute_difference_as_percent_of_the_mean_size": 34.1, "mean_absolute_difference_in_changes_between_members_as_percent_of_their_mean_size": 9.1}, "rev-vdW-DF2 against r²SCAN+rVV10": {"on_each_member's_sign": {"agree": 3, "disagree": 0}, "on_each_pair's_order": {"agree": 2, "disagree": 0, "too_close_to_tell": 1}, "mean_difference": 0.0133, "mean_absolute_difference_as_percent_of_the_mean_size": 14.6, "mean_absolute_difference_in_changes_between_members_as_percent_of_their_mean_size": 12.1}, "HSE06 against r²SCAN+rVV10": {"on_each_member's_sign": {"agree": 3, "disagree": 0}, "on_each_pair's_order": {"agree": 2, "disagree": 0, "too_close_to_tell": 1}, "mean_difference": 0.01, "mean_absolute_difference_as_percent_of_the_mean_size": 7.3, "mean_absolute_difference_in_changes_between_members_as_percent_of_their_mean_size": 6.1}}}]}